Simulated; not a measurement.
{"material": "P6₃/mcm Ti₅Si₃(0001) on R-3m Th₃N₄(0001)", "family": "metals on semiconductors and insulators", "design": {"substrate": "Th3N4", "film": "Ti5Si3", "fit": 1}, "method": "One abrupt interface between two stoichiometric slabs in vacuum, at 0 K, with the film strained to the substrate. Indices are on the axes of each space group's standard setting. Each crystal was relaxed beforehand in r²SCAN+rVV10 in VASP. The learned potential PET-MAD ranked its faces and endings, and with D3 chose the arrangement, and but for magnetic metals and some other magnets set the film's thinning and inner displacements and each slab's far face, which DFT holds as they are. r²SCAN+rVV10 in our DFT code (PAW, 480 eV, dipole correction) relaxed up to 6 Å on each side of the interface, and the same atoms of each slab alone, for up to three pairs of endings. The values are those of the pair with the highest work of separation less the cost of its two cuts, which is the potential's less what the bare slabs gain in DFT. Band edges are those of the unstrained bulk crystals in HSE06, plus any spin–orbit shift from r²SCAN in VASP, lined up by the atoms' potentials in each slab's middle, and followed to the interface along any field there.", "check_against_measurements": {"summary": "The barriers were compared with published measurements on 249 pairs, whatever face was measured and with a pair's two barriers related by its measured gap, and were 0.45 eV off for electrons and 0.53 for holes (root mean square), with the largest misses on wide gaps. Their differences between two substrates under one metal beat predicting none, though for electrons only narrowly without the gaps of over 5 eV, but those between two metals on one substrate didn't: they were 0.44 eV off against 0.38, though 70% of those measured at 0.2 eV or more had the right sign. The works were compared with those of 62 pairs, mostly from liquid drops on ceramics or glass and then raised by 28% (the median by which the solid metals' calculated surface energies exceed their liquids' measured surface tensions), and were 0.76 J/m² too high on average, most of all on nitrides, SiC and diamond, and their differences were worse than predicting none (1.04 against 0.54 J/m²). The dipole is unchecked. Where two metals' barriers were calculated to differ by 0.65 eV or more, the measured difference was typically a third of that, so a ranking of metals is the calculation's, and may not hold in real contacts. The 25 electron barriers that were calculated at 0.6 eV or less, with 1.5 eV or more for holes, were 0.5 eV too low on average. About a fifth of the library was added after this comparison: most of its magnets, ordered alloys and semimetals, every crystal of over 24 atoms, and those with Pr, Nd or a noble gas. Eleven electron barriers with those metals, seven of them Cr's, were then 0.77 eV off, or 0.43 without Cr on BN, which was 2.2 eV too low. Three more were stopped unfinished.", "properties": {"electron barrier": {"bar": "missed, with an error in a change of substrate of 0.63 eV, against a bar of 0.40 and 1.31 for predicting no change", "least_change_taken_as_resolved": "0.65 eV"}, "hole barrier": {"bar": "missed, with an error in a change of substrate of 0.80 eV, against a bar of 0.40 and 1.71 for predicting no change", "least_change_taken_as_resolved": "0.8 eV"}}, "failed": {"a barrier's change between two metals on one substrate": "an error of 0.44 eV, against a bar of 0.40 and 0.38 for predicting no change", "work of separation": "an error in a change of 1.04 J/m², against a bar of 0.45 and 0.54 for predicting no change"}}, "known_limit": "Against measurements of liquid metals on crystals with a gap, this method's works of separation did worse than predicting no change. They are those of ideal, clean faces, and can be many times the measured ones, above all on diamond, SiC and nitrides. Our DFT code often warns that a k-mesh, which is shifted off Γ, lacks the crystal's symmetry. For 107 bulk crystals with that warning, the HSE06 gaps were within 0.1 eV of VASP's. Its effect on the slabs is untested.", "warnings": ["Nothing tests how far the two crystals would react in time, or whether this interface could be grown. Other faces, endings or oxygen contents can give very different values."], "substrate": {"formula": "Th3N4", "space_group": "R-3m", "lattice_lengths_A": [3.872, 3.872, 27.299], "face": "(0001)", "cells_in_the_ending": 1, "outer_planes_before_relaxing": "N, Th at 0.6 Å, N at 2.4 Å", "on_the_relaxed_bare_face": "each element's outermost atom lies at a depth of 0.0 Å for N and 0.5 Å for Th", "hse06_gap_eV": 2.23, "r2scan_rvv10_gap_without_spin_orbit_coupling_eV": 1.74, "spin_orbit_coupling_included": true, "bare_ionisation_energy_eV": 4.83, "bare_electron_affinity_eV": 2.59}, "film": {"formula": "Ti5Si3", "space_group": "P6_3/mcm", "lattice_lengths_A": [7.44, 7.44, 5.104], "face": "(0001)", "cells_in_the_ending": 1, "outer_planes_before_relaxing": "Ti₂, Ti₃Si₃ at 1.3 Å, Ti₂ at 2.6 Å", "on_the_relaxed_bare_face": "each element's outermost atom lies at a depth of 0.0 Å for Ti and 1.1 Å for Si", "note": "The lattice lengths are the unstrained crystal's, and the bare levels the strained film's.", "bare_work_function_eV": 3.05}, "fit": "1 cell of Ti₅Si₃(0001) on 4 of Th₃N₄(0001), with [2-1-10] along [1-210], in 51.9 Å² and 96 atoms; the film is strained by +4.1% and +4.1% in the plane and −1.6% along its normal", "values": {"electron_barrier_eV": 0.53, "hole_barrier_eV": 1.7, "work_of_separation_J_per_m2": 2.13, "shortest_distance_across_A": 1.89, "interface_dipole_eV": -0.07}, "standard_errors": {"work_of_separation_J_per_m2": 0.02, "electron_barrier_eV": 0.04, "hole_barrier_eV": 0.04, "interface_dipole_eV": 0.72, "shortest_distance_across_A": 0.03}, "definitions": {"electron_barrier_eV": "The substrate's conduction edge less the Fermi level.", "hole_barrier_eV": "The Fermi level less the substrate's valence edge.", "work_of_separation_J_per_m2": "The energy to part the interface into two relaxed slabs, with the film still strained.", "shortest_distance_across_A": "The shortest distance between an atom of the substrate and one of the film.", "interface_dipole_eV": "How far joining raises the film's levels against the substrate's, from where a common vacuum level puts them.", "standard_errors": "Rough allowances for tied endings, a field in a slab, charge in r²SCAN's bands or a semimetal's gap on the k-mesh. They aren't statistical, and leave out the method's own error."}, "search": ["the learned potential PET-MAD, with D3's dispersion, relaxed 32 placings of 3 pairs of endings, and has a work of separation of 2.42 J/m² for this one", "Th₃N₄ ends, before relaxing and in one cell of its face, in N, Th at 0.6 Å, N at 2.4 Å", "Ti₅Si₃ ends, before relaxing and in one cell of its face, in Ti₂, Ti₃Si₃ at 1.3 Å, Ti₂ at 2.6 Å"], "other_endings": ["in the same DFT with Ti₅Si₃ ending in Ti₃Si₃, Ti₂ at 1.3 Å, Ti₃Si₃ at 2.6 Å, which ranks 0.02 J/m² behind: electron barrier 0.46 eV, hole barrier 1.77 eV, dipole +1.36 eV and work of separation 2.10 J/m², with a bare work function of 4.41 eV for Ti₅Si₃ and Ti–N nearest across (its joined cell's furthest atom, of N, moved 0.89 Å)", "in the same DFT with Ti₅Si₃ ending in Ti, Ti₃Si₃ at 1.3 Å, Ti₂ at 2.6 Å (the cut goes through a plane of Ti₂, and leaves it partly filled, with Ti), which ranks 0.25 J/m² behind: electron barrier 0.27 eV, hole barrier 1.97 eV, dipole +0.56 eV and work of separation 1.91 J/m², with a bare work function of 3.42 eV for Ti₅Si₃ and Ti–N nearest across (its joined cell's furthest atom, of N, moved 0.56 Å)", "another pair of endings ties with the first, in this ranking or in the potential's alone, so its values could have come first"], "bonding": "shortest distance across 1.89 Å (Ti–N, the film's atom first); contacts within 1.17 times their covalent radii and 0.7 Å of both atoms' shortest: Ti–N 13.5 per nm² at 1.89–2.30 Å, Si–Th 5.8 per nm² at 3.46–3.47 Å", "structure": {"cell_A": [[7.744, 0.0, 0.0], [-3.872, 6.707, 0.0], [0.0, 0.0, 43.2]], "symbols": "N Th N Th N Th N N Th N Th N Th N N Th N Th N Th N N Th N Th N Th N N Th N Th N Th N N Th N Th N Th N N Th N Th N Th N N Th N Th N Th N Ti Ti Ti Si Si Si Ti Ti Ti Ti Ti Si Si Si Ti Ti Ti Ti Ti Si Si Si Ti Ti Ti Ti Ti Si Si Si Ti Ti Ti Ti Ti Si Si Si Ti Ti", "substrate_atoms": 56, "positions_from_the_learned_potential_A": [[1.92, 1.1, 7.3], [-0.02, 2.22, 7.87], [1.94, 3.35, 9.69], [1.92, 1.11, 10.9], [0.0, 2.24, 12.08], [1.94, 3.35, 13.93], [1.94, 1.12, 14.5], [1.94, 3.35, 16.38], [1.94, 1.12, 16.95], [-0.0, 2.24, 18.8], [3.89, 6.65, 19.89], [1.88, 0.9, 21.27], [0.04, 2.04, 22.76], [3.58, 6.62, 23.94], [-0.02, 4.46, 7.3], [-1.95, 5.57, 7.87], [0.01, 6.7, 9.69], [-0.01, 4.46, 10.9], [-1.94, 5.59, 12.08], [-0.0, 6.71, 13.93], [0.0, 4.47, 14.5], [-0.0, 6.71, 16.38], [-0.0, 4.47, 16.95], [-1.94, 5.59, 18.8], [-1.91, 3.4, 19.89], [-0.18, 4.64, 21.28], [-1.94, 5.59, 22.9], [-1.71, 3.16, 23.94], [5.79, 1.1, 7.3], [3.86, 2.22, 7.87], [-1.93, 3.35, 9.69], [5.79, 1.11, 10.9], [3.87, 2.24, 12.08], [5.81, 3.35, 13.93], [5.81, 1.12, 14.5], [5.81, 3.35, 16.38], [5.81, 1.12, 16.95], [3.87, 2.24, 18.8], [3.81, 0.0, 19.89], [5.81, 1.12, 21.31], [4.02, 2.38, 22.75], [3.94, 0.3, 23.94], [3.86, 4.46, 7.3], [1.92, 5.57, 7.87], [-3.87, 6.7, 9.69], [3.86, 4.46, 10.9], [1.94, 5.59, 12.08], [3.87, 6.71, 13.93], [3.87, 4.47, 14.5], [3.87, 6.71, 16.38], [3.87, 4.47, 16.95], [1.94, 5.59, 18.8], [1.93, 3.34, 19.97], [4.11, 4.55, 21.29], [1.73, 5.67, 22.75], [1.93, 3.36, 23.04], [3.95, 5.6, 35.8], [2.87, 0.5, 35.8], [-1.01, 3.99, 35.8], [1.05, 5.6, 35.9], [4.31, 3.01, 35.9], [0.44, 1.47, 35.9], [1.93, 3.36, 34.92], [5.81, 1.12, 34.92], [-0.03, 5.59, 33.44], [4.85, 3.94, 33.44], [0.98, 0.55, 33.44], [2.75, 5.6, 33.48], [3.46, 1.54, 33.49], [-0.41, 2.95, 33.48], [5.8, 1.12, 32.25], [1.93, 3.36, 32.25], [3.87, 5.59, 30.98], [2.9, 0.57, 30.98], [-0.97, 3.92, 30.98], [1.09, 5.59, 30.98], [4.29, 2.97, 30.98], [0.42, 1.51, 30.98], [1.93, 3.36, 29.75], [5.8, 1.12, 29.72], [-0.02, 5.59, 28.49], [4.85, 3.94, 28.49], [0.98, 0.55, 28.49], [2.78, 5.61, 28.46], [3.46, 1.5, 28.46], [-0.44, 2.96, 28.46], [5.8, 1.12, 27.22], [1.93, 3.36, 27.37], [3.77, 5.71, 25.74], [3.05, 0.6, 25.75], [-1.02, 3.78, 25.75], [1.13, 5.5, 26.11], [4.19, 2.99, 26.11], [0.48, 1.6, 26.11], [1.93, 3.36, 24.96], [5.81, 1.13, 24.86]], "relaxed_positions_A": [[1.92, 1.1, 7.3], [-0.02, 2.22, 7.87], [1.94, 3.35, 9.69], [1.92, 1.11, 10.9], [0.0, 2.24, 12.08], [1.94, 3.35, 13.93], [1.94, 1.12, 14.5], [1.94, 3.35, 16.38], [1.94, 1.12, 16.95], [0.0, 2.24, 18.8], [3.89, 6.67, 19.95], [1.92, 0.94, 21.3], [-0.0, 2.06, 22.84], [3.64, 6.57, 24.04], [-0.02, 4.46, 7.3], [-1.95, 5.57, 7.87], [0.01, 6.7, 9.69], [-0.01, 4.46, 10.9], [-1.94, 5.59, 12.08], [0.0, 6.71, 13.93], [0.0, 4.47, 14.5], [0.0, 6.71, 16.38], [0.0, 4.47, 16.95], [-1.94, 5.59, 18.8], [-1.91, 3.39, 19.95], [-0.14, 4.57, 21.3], [-1.94, 5.59, 23.02], [-1.71, 3.22, 24.04], [5.79, 1.1, 7.3], [3.86, 2.22, 7.87], [-1.93, 3.35, 9.69], [5.79, 1.11, 10.9], [3.87, 2.24, 12.08], [5.81, 3.35, 13.93], [5.81, 1.12, 14.5], [5.81, 3.35, 16.38], [5.81, 1.12, 16.95], [3.87, 2.24, 18.8], [3.83, 0.01, 19.95], [5.81, 1.12, 21.3], [4.02, 2.32, 22.84], [3.87, 0.27, 24.04], [3.86, 4.46, 7.3], [1.92, 5.57, 7.87], [-3.87, 6.7, 9.69], [3.86, 4.46, 10.9], [1.94, 5.59, 12.08], [3.87, 6.71, 13.93], [3.87, 4.47, 14.5], [3.87, 6.71, 16.38], [3.87, 4.47, 16.95], [1.94, 5.59, 18.8], [1.94, 3.36, 20.06], [4.03, 4.54, 21.29], [1.78, 5.68, 22.84], [1.94, 3.36, 23.17], [3.95, 5.6, 35.98], [2.87, 0.5, 35.99], [-1.0, 3.99, 35.98], [1.05, 5.59, 36.08], [4.32, 3.01, 36.08], [0.45, 1.47, 36.08], [1.93, 3.36, 35.1], [5.81, 1.12, 35.1], [-0.02, 5.59, 33.62], [4.85, 3.94, 33.62], [0.98, 0.54, 33.62], [2.75, 5.59, 33.67], [3.47, 1.53, 33.67], [-0.41, 2.94, 33.67], [5.81, 1.12, 32.43], [1.94, 3.36, 32.43], [3.87, 5.59, 31.16], [2.9, 0.57, 31.16], [-0.96, 3.92, 31.16], [1.1, 5.59, 31.16], [4.29, 2.97, 31.16], [0.42, 1.51, 31.16], [1.94, 3.36, 29.93], [5.81, 1.12, 29.9], [0.01, 5.59, 28.67], [4.83, 3.9, 28.67], [0.96, 0.58, 28.67], [2.78, 5.61, 28.61], [3.47, 1.49, 28.61], [-0.44, 2.96, 28.61], [5.81, 1.12, 27.36], [1.94, 3.36, 27.54], [3.79, 5.71, 25.87], [3.05, 0.57, 25.88], [-1.04, 3.79, 25.87], [1.14, 5.5, 26.23], [4.2, 2.97, 26.23], [0.47, 1.59, 26.24], [1.94, 3.36, 25.05], [5.81, 1.12, 24.93]], "largest_force_eV_per_A": 0.041}, "run_times": ["structure search with the learned potential PET-MAD and D3 (96 atoms): 108 s on 16 vCPUs (AMD EPYC).", "r²SCAN+rVV10 potentials and edges of a bulk crystal in our DFT code (7 atoms): 6 s on 16 vCPUs (AMD EPYC).", "HSE06 band edges of a bulk crystal in our DFT code (7 atoms): 7 s on 16 vCPUs (AMD EPYC).", "r²SCAN+rVV10 relaxation of a slab in our DFT code, 7 runs (40 to 96 atoms): 73 to 636 s each on 16 vCPUs (AMD EPYC, Intel Xeon).", "r²SCAN+rVV10 single point of a slab in our DFT code, 7 runs (40 to 96 atoms): 67 to 302 s each on 16 vCPUs (AMD EPYC, Intel Xeon)."]}